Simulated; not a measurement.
{"series": "Ions by the loss of OEt from In(OEt)ₙ, in the gas", "what_changes": "the number of OEt ligands, n", "about": "These values are gathered from the members' own records, and the series may have further members that aren't given here. A pair of members is compared in the methods that have both. The methods disagree on it if two put it in opposite orders, each by more than any stated margin, and it's otherwise too close to tell if one is within that margin. Signs are counted likewise. A percentage is null where the mean size is within the margin. Agreement between methods doesn't show that they're right.", "quantities": [{"quantity": "the threshold at 0 K of dissociative attachment, with the electron on what is lost, in eV", "methods_and_checks": ["A threshold is the least energy that an electron has to bring for the parts at rest, with no barrier or resonance calculated, and a negative one means that the step gives out energy. Single points in PySCF, in a triple-zeta basis with diffuse functions (quadruple zeta for CCSD(T)), on ωB97X-D3(BJ) structures, with a shared spin–orbit shift and, unless the value is vertical, zero-point energy. A member may never have been made. Each ion has the lowest form that any start reached. Other isomers weren't searched for, and may lie lower. Thresholds of attachment aren't checked against measurements."], "members": [{"member": "e⁻ + In(OEt) → In + OEt⁻", "ωB97M-V": 1.78, "PBE0-D3(BJ)": 1.75, "r²SCAN-D4": 1.76, "B2GP-PLYP-D3(BJ)": 1.87, "CCSD(T)": 1.81}, {"member": "e⁻ + In(OEt)3 → In(OEt)2 + OEt⁻", "ωB97M-V": 1.37, "PBE0-D3(BJ)": 1.21, "r²SCAN-D4": 1.12, "B2GP-PLYP-D3(BJ)": 1.35}], "agreement": {"margin": 0.05, "all methods": {"on_each_member's_sign": {"agree": 2, "disagree": 0}, "on_each_pair's_order": {"agree": 1, "disagree": 0}}, "PBE0-D3(BJ) against ωB97M-V": {"on_each_member's_sign": {"agree": 2, "disagree": 0}, "on_each_pair's_order": {"agree": 1, "disagree": 0}, "mean_difference": -0.095, "mean_absolute_difference_as_percent_of_the_mean_size": 6.0, "mean_absolute_difference_in_changes_between_members_as_percent_of_their_mean_size": 31.7}, "r²SCAN-D4 against ωB97M-V": {"on_each_member's_sign": {"agree": 2, "disagree": 0}, "on_each_pair's_order": {"agree": 1, "disagree": 0}, "mean_difference": -0.135, "mean_absolute_difference_as_percent_of_the_mean_size": 8.6, "mean_absolute_difference_in_changes_between_members_as_percent_of_their_mean_size": 56.1}, "B2GP-PLYP-D3(BJ) against ωB97M-V": {"on_each_member's_sign": {"agree": 2, "disagree": 0}, "on_each_pair's_order": {"agree": 1, "disagree": 0}, "mean_difference": 0.035, "mean_absolute_difference_as_percent_of_the_mean_size": 3.5, "mean_absolute_difference_in_changes_between_members_as_percent_of_their_mean_size": 26.8}}}]}